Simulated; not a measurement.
{"material": "R-3m Ca₂AsI(10-14) on F-43m GaSb(110)", "family": "junctions of semiconductors and insulators", "design": {"substrate": "GaSb", "film": "Ca2AsI", "fit": 1}, "method": "One abrupt interface between two stoichiometric slabs in vacuum, at 0 K, with the film strained to the substrate. Indices are on the axes of each space group's standard setting. Each crystal was relaxed beforehand in r²SCAN+rVV10 in VASP. The learned potential PET-MAD ranked its faces and endings, and with D3 chose the arrangement, and but for magnetic metals and some other magnets set the film's thinning and inner displacements and each slab's far face, which DFT holds as they are. r²SCAN+rVV10 in our DFT code (PAW, 480 eV, dipole correction) relaxed up to 6 Å on each side of the interface, and the same atoms of each slab alone, for up to three pairs of endings. The values are those of the pair with the highest work of separation less the cost of its two cuts, which is the potential's less what the bare slabs gain in DFT. Band edges are those of the unstrained bulk crystals in HSE06, plus any spin–orbit shift from r²SCAN in VASP, lined up by the atoms' potentials in each slab's middle, and followed to the interface along any field there.", "check_against_measurements": {"summary": "The valence offsets were compared with published measurements on 103 pairs, whatever face was measured, and the conduction offsets on 40, many of them derived from measured gaps. They were 0.91 and 0.93 eV off (root mean square). Half of the valence offsets were within 0.38 eV, but 19 missed by over 1 eV, and the worst by 3.9 eV. Sorted afterwards, those with a face that is said to be made neutral by a partly filled plane, or with a warning of a field, did no better than predicting no change, and those with a gap of over 6 eV were about 1.2 eV off. The work and the dipole are unchecked. About a fifth of the library was added after this comparison: most of its magnets, ordered alloys and semimetals, every crystal of over 24 atoms, and those with Pr, Nd or a noble gas.", "properties": {"valence offset": {"bar": "missed, with a mean error in a change of 0.92 eV, against a bar of 0.35 and 1.76 for predicting no change", "least_change_taken_as_resolved": "0.95 eV"}, "conduction offset": {"bar": "missed, with a mean error in a change of 0.70 eV, against a bar of 0.35 and 1.42 for predicting no change", "least_change_taken_as_resolved": "0.95 eV"}}}, "known_limit": "Our DFT code often warns that a k-mesh, which is shifted off Γ, lacks the crystal's symmetry. For 107 bulk crystals with that warning, the HSE06 gaps were within 0.1 eV of VASP's. Its effect on the slabs is untested.", "warnings": ["Nothing tests how far the two crystals would react in time, or whether this interface could be grown. Other faces, endings or oxygen contents can give very different values."], "substrate": {"formula": "GaSb", "space_group": "F-43m", "lattice_lengths_A": [6.11, 6.11, 6.11], "face": "(110)", "cells_in_the_ending": 1, "outer_planes_before_relaxing": "GaSb, GaSb at 2.2 Å", "on_the_relaxed_bare_face": "each element's outermost atom lies at a depth of 0.0 Å for Sb and 0.8 Å for Ga", "hse06_gap_eV": 0.61, "r2scan_rvv10_gap_without_spin_orbit_coupling_eV": 0.49, "spin_orbit_coupling_included": true, "bare_ionisation_energy_eV": 4.57, "bare_electron_affinity_eV": 3.95}, "film": {"formula": "Ca2AsI", "space_group": "R-3m", "lattice_lengths_A": [4.372, 4.372, 22.211], "face": "(10-14)", "cells_in_the_ending": 1, "outer_planes_before_relaxing": "CaAsI, Ca at 0.5 Å", "on_the_relaxed_bare_face": "each element's outermost atom lies at a depth of 0.0 Å for I, 0.0 Å for Ca and 0.1 Å for As", "note": "The lattice lengths are the unstrained crystal's, and the bare levels the strained film's.", "hse06_gap_eV": 2.1, "r2scan_rvv10_gap_without_spin_orbit_coupling_eV": 1.8, "spin_orbit_coupling_included": true, "bare_ionisation_energy_eV": 4.3, "bare_electron_affinity_eV": 2.19}, "fit": "2 cells of Ca₂AsI(10-14) on 3 of GaSb(110), with [1-210] along [1-10], in 79.2 Å² and 114 atoms; the film is strained by +2.3% and −1.2% in the plane and −0.1% along its normal", "values": {"valence_offset_eV": -0.87, "conduction_offset_eV": 0.62, "work_of_separation_J_per_m2": 0.58, "shortest_distance_across_A": 2.55, "interface_dipole_eV": -1.14, "alignment": "straddling (type I), with the lower conduction edge in GaSb and the higher valence edge in GaSb"}, "standard_errors": {}, "definitions": {"valence_offset_eV": "The film's valence edge less the substrate's.", "conduction_offset_eV": "The film's conduction edge less the substrate's.", "work_of_separation_J_per_m2": "The energy to part the interface into two relaxed slabs, with the film still strained.", "shortest_distance_across_A": "The shortest distance between an atom of the substrate and one of the film.", "interface_dipole_eV": "How far joining raises the film's levels against the substrate's, from where a common vacuum level puts them."}, "search": ["the learned potential PET-MAD, with D3's dispersion, relaxed 32 placings, and has a work of separation of 0.55 J/m² for this one", "GaSb ends, before relaxing and in one cell of its face, in GaSb, GaSb at 2.2 Å", "Ca₂AsI ends, before relaxing and in one cell of its face, in CaAsI, Ca at 0.5 Å"], "other_endings": [], "bonding": "shortest distance across 2.55 Å (As–Ga, the film's atom first); contacts within 1.17 times their covalent radii and 0.7 Å of both atoms' shortest: As–Ga 2.5 per nm² at 2.55–2.65 Å, Ca–Sb 3.8 per nm² at 3.01–3.14 Å", "structure": {"cell_A": [[4.32, 0.0, 0.0], [0.0, 18.329, 0.0], [0.0, 0.0, 53.76]], "symbols": "Ga Sb Ga Sb Ga Sb Ga Sb Ga Sb Ga Sb Ga Sb Ga Sb Ga Sb Ga Sb Ga Sb Ga Sb Ga Sb Ga Sb Ga Sb Ga Sb Ga Sb Ga Sb Ga Sb Ga Sb Ga Sb Ga Sb Ga Sb Ga Sb Ga Sb Ga Sb Ga Sb Ga Sb Ga Sb Ga Sb Ga Sb Ga Sb Ga Sb Ca As I Ca Ca As I Ca Ca As I Ca Ca As I Ca Ca As I Ca Ca As I Ca Ca As I Ca Ca As I Ca Ca As I Ca Ca As I Ca Ca As I Ca Ca As I Ca", "substrate_atoms": 66, "positions_from_the_learned_potential_A": [[4.31, 0.46, 7.48], [2.15, 1.74, 6.7], [2.16, 3.03, 9.04], [0.0, 4.57, 9.17], [0.0, 0.01, 11.31], [2.16, 1.55, 11.27], [2.16, 3.05, 13.45], [0.0, 4.58, 13.45], [0.0, 0.0, 15.61], [2.16, 1.53, 15.61], [2.16, 3.05, 17.77], [0.0, 4.58, 17.77], [0.0, 0.0, 19.93], [2.16, 1.53, 19.93], [2.16, 3.05, 22.09], [0.0, 4.58, 22.09], [0.0, 18.19, 24.39], [2.16, 1.37, 24.14], [2.15, 2.99, 26.14], [4.32, 4.46, 26.1], [4.32, 0.59, 28.78], [2.16, 2.02, 28.5], [4.31, 6.57, 7.48], [2.15, 7.85, 6.7], [2.16, 9.14, 9.04], [0.0, 10.68, 9.17], [0.0, 6.12, 11.31], [2.16, 7.66, 11.27], [2.16, 9.16, 13.45], [0.0, 10.69, 13.45], [0.0, 6.11, 15.61], [2.16, 7.64, 15.61], [2.16, 9.16, 17.77], [0.0, 10.69, 17.77], [0.0, 6.11, 19.93], [2.16, 7.64, 19.93], [2.16, 9.16, 22.09], [0.0, 10.69, 22.09], [4.32, 6.2, 24.15], [2.16, 7.69, 24.23], [2.15, 9.22, 26.38], [4.31, 10.72, 26.52], [4.31, 6.25, 27.92], [2.16, 7.57, 28.44], [4.31, 12.68, 7.48], [2.15, 13.96, 6.7], [2.16, 15.25, 9.04], [0.0, 16.79, 9.17], [0.0, 12.23, 11.31], [2.16, 13.77, 11.27], [2.16, 15.27, 13.45], [0.0, 16.8, 13.45], [0.0, 12.22, 15.61], [2.16, 13.75, 15.61], [2.16, 15.27, 17.77], [0.0, 16.8, 17.77], [0.0, 12.22, 19.93], [2.16, 13.75, 19.93], [2.16, 15.27, 22.09], [0.0, 16.8, 22.09], [4.32, 12.24, 24.32], [2.16, 13.8, 24.31], [2.15, 15.26, 26.58], [4.31, 16.86, 26.76], [4.31, 12.11, 28.83], [2.15, 13.76, 28.77], [4.31, 4.49, 47.02], [2.15, 2.66, 46.99], [2.16, 7.16, 47.06], [4.31, 9.89, 46.76], [2.15, 2.39, 44.08], [4.31, 9.61, 43.88], [4.31, 5.04, 43.83], [2.16, 7.68, 43.68], [4.31, 9.38, 40.99], [2.15, 7.45, 40.77], [2.15, 2.86, 40.76], [4.31, 5.51, 40.54], [2.15, 7.2, 37.87], [4.31, 5.26, 37.64], [4.31, 9.84, 37.64], [2.15, 3.33, 37.41], [4.31, 4.89, 34.65], [2.15, 2.94, 34.48], [2.15, 7.86, 34.38], [4.31, 0.98, 34.27], [2.14, 2.71, 31.56], [4.31, 10.59, 31.03], [4.31, 5.39, 31.45], [2.16, 8.67, 31.24], [4.31, 13.65, 47.02], [2.15, 11.83, 46.99], [2.16, 16.32, 47.06], [4.31, 0.73, 46.76], [2.15, 11.55, 44.08], [4.31, 0.45, 43.88], [4.31, 14.2, 43.83], [2.16, 16.84, 43.68], [4.31, 0.22, 40.99], [2.15, 16.61, 40.77], [2.15, 12.03, 40.76], [4.31, 14.67, 40.54], [2.15, 16.37, 37.87], [4.31, 14.43, 37.64], [4.31, 0.68, 37.64], [2.15, 12.49, 37.41], [4.31, 14.3, 34.83], [2.15, 12.33, 34.53], [2.15, 16.88, 34.69], [4.31, 10.51, 34.21], [2.15, 12.52, 31.62], [4.31, 0.51, 31.34], [4.31, 14.93, 31.86], [2.15, 17.01, 30.65]], "relaxed_positions_A": [[4.31, 0.46, 7.48], [2.15, 1.74, 6.7], [2.16, 3.03, 9.04], [0.0, 4.57, 9.17], [0.0, 0.01, 11.31], [2.16, 1.55, 11.27], [2.16, 3.05, 13.45], [0.0, 4.58, 13.45], [0.0, 0.0, 15.61], [2.16, 1.53, 15.61], [2.16, 3.05, 17.77], [0.0, 4.58, 17.77], [0.0, 0.0, 19.93], [2.16, 1.53, 19.93], [2.16, 3.05, 22.09], [0.0, 4.58, 22.09], [-0.0, 18.18, 24.39], [2.16, 1.37, 24.14], [2.16, 3.0, 26.13], [4.32, 4.46, 26.09], [4.32, 0.6, 28.8], [2.16, 2.05, 28.5], [4.31, 6.57, 7.48], [2.15, 7.85, 6.7], [2.16, 9.14, 9.04], [0.0, 10.68, 9.17], [0.0, 6.12, 11.31], [2.16, 7.66, 11.27], [2.16, 9.16, 13.45], [0.0, 10.69, 13.45], [0.0, 6.11, 15.61], [2.16, 7.64, 15.61], [2.16, 9.16, 17.77], [0.0, 10.69, 17.77], [0.0, 6.11, 19.93], [2.16, 7.64, 19.93], [2.16, 9.16, 22.09], [0.0, 10.69, 22.09], [4.32, 6.21, 24.15], [2.16, 7.69, 24.23], [2.15, 9.22, 26.38], [4.31, 10.72, 26.53], [4.32, 6.24, 27.93], [2.16, 7.56, 28.44], [4.31, 12.68, 7.48], [2.15, 13.96, 6.7], [2.16, 15.25, 9.04], [0.0, 16.79, 9.17], [0.0, 12.23, 11.31], [2.16, 13.77, 11.27], [2.16, 15.27, 13.45], [0.0, 16.8, 13.45], [0.0, 12.22, 15.61], [2.16, 13.75, 15.61], [2.16, 15.27, 17.77], [0.0, 16.8, 17.77], [0.0, 12.22, 19.93], [2.16, 13.75, 19.93], [2.16, 15.27, 22.09], [0.0, 16.8, 22.09], [4.32, 12.24, 24.31], [2.16, 13.8, 24.31], [2.15, 15.25, 26.58], [4.32, 16.85, 26.78], [4.31, 12.09, 28.85], [2.15, 13.74, 28.76], [4.31, 4.49, 47.02], [2.15, 2.66, 47.0], [2.16, 7.16, 47.06], [4.31, 9.89, 46.76], [2.15, 2.39, 44.09], [4.31, 9.62, 43.88], [4.31, 5.04, 43.83], [2.15, 7.68, 43.68], [4.31, 9.39, 40.99], [2.15, 7.45, 40.77], [2.15, 2.87, 40.77], [4.31, 5.51, 40.54], [2.15, 7.21, 37.87], [4.31, 5.27, 37.64], [4.31, 9.85, 37.64], [2.15, 3.33, 37.42], [4.31, 4.89, 34.66], [2.15, 2.95, 34.49], [2.15, 7.86, 34.36], [4.31, 0.99, 34.28], [2.15, 2.72, 31.56], [4.31, 10.61, 31.03], [4.31, 5.36, 31.43], [2.15, 8.69, 31.23], [4.31, 13.66, 47.02], [2.15, 11.83, 47.0], [2.16, 16.33, 47.06], [4.31, 0.73, 46.76], [2.15, 11.56, 44.09], [4.31, 0.45, 43.88], [4.31, 14.21, 43.83], [2.15, 16.85, 43.68], [4.31, 0.22, 40.99], [2.15, 16.61, 40.77], [2.15, 12.03, 40.77], [4.31, 14.68, 40.54], [2.15, 16.37, 37.87], [4.31, 14.43, 37.64], [4.31, 0.68, 37.64], [2.15, 12.49, 37.42], [4.31, 14.29, 34.84], [2.15, 12.33, 34.53], [2.15, 16.89, 34.69], [4.31, 10.52, 34.2], [2.15, 12.52, 31.63], [4.31, 0.51, 31.35], [4.31, 14.93, 31.86], [2.15, 17.0, 30.7]], "largest_force_eV_per_A": 0.02}, "run_times": ["structure search with the learned potential PET-MAD and D3 (114 atoms): 141 s on 16 vCPUs (AMD EPYC).", "r²SCAN+rVV10 potentials and edges of a bulk crystal in our DFT code, 2 runs (2 to 4 atoms): 4 to 8 s each on 16 vCPUs (AMD EPYC).", "HSE06 band edges of a bulk crystal in our DFT code, 2 runs (2 to 4 atoms): 8 to 9 s each on 16 vCPUs (AMD EPYC).", "r²SCAN+rVV10 relaxation of a slab in our DFT code, 3 runs (48 to 114 atoms): 60 to 510 s each on 16 vCPUs (AMD EPYC, Intel Xeon).", "r²SCAN+rVV10 single point of a slab in our DFT code, 3 runs (48 to 114 atoms): 39 to 342 s each on 16 vCPUs (AMD EPYC, Intel Xeon)."]}